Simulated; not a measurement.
{"material": "P4/mmm TiAlN₂(001) [rock salt (100)] on Cm AlGa₃N₄(010) [wurtzite (11-20)]", "family": "metals on semiconductors and insulators", "design": {"substrate": "AlGa3N4", "film": "TiAlN2", "fit": 1}, "method": "One abrupt interface between two stoichiometric slabs in vacuum, at 0 K, with the film strained to the substrate. Indices are on the axes of each space group's standard setting. Each crystal was relaxed beforehand in r²SCAN+rVV10 in VASP. The learned potential PET-MAD ranked its faces and endings, and with D3 chose the arrangement, and but for magnetic metals and some other magnets set the film's thinning and inner displacements and each slab's far face, which DFT holds as they are. r²SCAN+rVV10 in our DFT code (PAW, 480 eV, dipole correction) relaxed up to 6 Å on each side of the interface, and the same atoms of each slab alone, for up to three pairs of endings. The values are those of the pair with the highest work of separation less the cost of its two cuts, which is the potential's less what the bare slabs gain in DFT. Band edges are those of the unstrained bulk crystals in HSE06, plus any spin–orbit shift from r²SCAN in VASP, lined up by the atoms' potentials in each slab's middle, and followed to the interface along any field there.", "check_against_measurements": {"summary": "The barriers were compared with published measurements on 249 pairs, whatever face was measured and with a pair's two barriers related by its measured gap, and were 0.45 eV off for electrons and 0.53 for holes (root mean square), with the largest misses on wide gaps. Their differences between two substrates under one metal beat predicting none, though for electrons only narrowly without the gaps of over 5 eV, but those between two metals on one substrate didn't: they were 0.44 eV off against 0.38, though 70% of those measured at 0.2 eV or more had the right sign. The works were compared with those of 62 pairs, mostly from liquid drops on ceramics or glass and then raised by 28% (the median by which the solid metals' calculated surface energies exceed their liquids' measured surface tensions), and were 0.76 J/m² too high on average, most of all on nitrides, SiC and diamond, and their differences were worse than predicting none (1.04 against 0.54 J/m²). The dipole is unchecked. Where two metals' barriers were calculated to differ by 0.65 eV or more, the measured difference was typically a third of that, so a ranking of metals is the calculation's, and may not hold in real contacts. The 25 electron barriers that were calculated at 0.6 eV or less, with 1.5 eV or more for holes, were 0.5 eV too low on average. About a fifth of the library was added after this comparison: most of its magnets, ordered alloys and semimetals, every crystal of over 24 atoms, and those with Pr, Nd or a noble gas. Eleven electron barriers with those metals, seven of them Cr's, were then 0.77 eV off, or 0.43 without Cr on BN, which was 2.2 eV too low. Three more were stopped unfinished.", "properties": {"electron barrier": {"bar": "missed, with an error in a change of substrate of 0.63 eV, against a bar of 0.40 and 1.31 for predicting no change", "least_change_taken_as_resolved": "0.65 eV"}, "hole barrier": {"bar": "missed, with an error in a change of substrate of 0.80 eV, against a bar of 0.40 and 1.71 for predicting no change", "least_change_taken_as_resolved": "0.8 eV"}}, "failed": {"a barrier's change between two metals on one substrate": "an error of 0.44 eV, against a bar of 0.40 and 0.38 for predicting no change", "work of separation": "an error in a change of 1.04 J/m², against a bar of 0.45 and 0.54 for predicting no change"}}, "known_limit": "Against measurements of liquid metals on crystals with a gap, this method's works of separation did worse than predicting no change. They are those of ideal, clean faces, and can be many times the measured ones, above all on diamond, SiC and nitrides. Our DFT code often warns that a k-mesh, which is shifted off Γ, lacks the crystal's symmetry. For 107 bulk crystals with that warning, the HSE06 gaps were within 0.1 eV of VASP's. Its effect on the slabs is untested.", "warnings": ["Under this face, TiAlN₂'s ordered cell has planes with unlike shares of Al and Ti, where a random alloy's are alike. So its bare levels and the values belong to this ordering and ending, and needn't be the alloy's.", "AlGa₃N₄ is a small ordered cell, which stands for a crystal whose mixed atoms are usually disordered. Its gap and band edges may differ from a random one's by a few tenths of an eV.", "TiAlN₂ is a small ordered cell, which stands for a crystal whose mixed atoms are usually disordered.", "Nothing tests how far the two crystals would react in time, or whether this interface could be grown. Other faces, endings or oxygen contents can give very different values."], "substrate": {"formula": "AlGa3N4", "space_group": "Cm", "lattice_lengths_A": [11.642, 3.161, 5.475], "face": "(010)", "cells_in_the_ending": 1, "outer_planes_before_relaxing": "AlGa₃N₄, AlGa₃N₄ at 1.6 Å", "on_the_relaxed_bare_face": "each element's outermost atom lies at a depth of 0.0 Å for N, 0.2 Å for Ga and 0.3 Å for Al", "hse06_gap_eV": 3.73, "r2scan_rvv10_gap_without_spin_orbit_coupling_eV": 2.87, "spin_orbit_coupling_included": true, "bare_ionisation_energy_eV": 6.68, "bare_electron_affinity_eV": 2.95}, "film": {"formula": "TiAlN2", "space_group": "P4/mmm", "lattice_lengths_A": [2.923, 2.923, 4.207], "face": "(001)", "cells_in_the_ending": 1, "outer_planes_before_relaxing": "AlN, TiN at 2.1 Å", "on_the_relaxed_bare_face": "each element's outermost atom lies at a depth of 0.0 Å for N, 0.1 Å for Al and 2.2 Å for Ti", "note": "The lattice lengths are the unstrained crystal's, and the bare levels the strained film's.", "bare_work_function_eV": 2.65}, "fit": "13 cells of TiAlN₂(001) on 2 of AlGa₃N₄(010), with [2-30] along [101], in 112.5 Å² and 348 atoms; the film is strained by +3.9% and −2.5% in the plane and −0.1% along its normal", "values": {"electron_barrier_eV": 0.6, "hole_barrier_eV": 3.13, "work_of_separation_J_per_m2": 1.9, "shortest_distance_across_A": 1.89, "interface_dipole_eV": -0.9}, "standard_errors": {"work_of_separation_J_per_m2": 0.03, "electron_barrier_eV": 0.28, "hole_barrier_eV": 0.28, "interface_dipole_eV": 0.76, "shortest_distance_across_A": 0.03}, "definitions": {"electron_barrier_eV": "The substrate's conduction edge less the Fermi level.", "hole_barrier_eV": "The Fermi level less the substrate's valence edge.", "work_of_separation_J_per_m2": "The energy to part the interface into two relaxed slabs, with the film still strained.", "shortest_distance_across_A": "The shortest distance between an atom of the substrate and one of the film.", "interface_dipole_eV": "How far joining raises the film's levels against the substrate's, from where a common vacuum level puts them.", "standard_errors": "Rough allowances for tied endings, a field in a slab, charge in r²SCAN's bands or a semimetal's gap on the k-mesh. They aren't statistical, and leave out the method's own error."}, "search": ["the learned potential PET-MAD, with D3's dispersion, relaxed 32 placings of 2 pairs of endings, and has a work of separation of 2.03 J/m² for this one", "AlGa₃N₄ ends, before relaxing and in one cell of its face, in AlGa₃N₄, AlGa₃N₄ at 1.6 Å", "TiAlN₂ ends, before relaxing and in one cell of its face, in AlN, TiN at 2.1 Å", "AlGa₃N₄'s indices are on its ordered cell's axes, and its (010) is the (11-20) face of its parent wurtzite", "TiAlN₂'s indices are on its ordered cell's axes, and its (001) is the (100) face of its parent rock salt"], "other_endings": ["in the same DFT with TiAlN₂ ending in TiN, AlN at 2.1 Å, which ranks 0.05 J/m² behind: electron barrier 1.16 eV, hole barrier 2.57 eV, dipole −2.41 eV and work of separation 1.83 J/m², with a bare work function of 1.70 eV for TiAlN₂ and Ti–N nearest across (its joined cell's furthest atom, of N, moved 0.61 Å)", "another pair of endings ties with the first, in this ranking or in the potential's alone, so its values could have come first"], "bonding": "shortest distance across 1.89 Å (Al–N, the film's atom first); contacts within 1.17 times their covalent radii and 0.7 Å of both atoms' shortest: Al–N 7.1 per nm² at 1.89–1.95 Å, N–Al 1.8 per nm² at 1.91–2.02 Å, N–Ga 3.6 per nm² at 1.94–2.20 Å, Al–Ga 2.7 per nm² at 2.41–2.63 Å, Al–Al 0.9 per nm² at 2.54 Å", "structure": {"cell_A": [[0.001, 10.274, 0.0], [-10.951, 0.0, 0.0], [0.0, 0.0, 43.2]], "symbols": "Ga Ga Ga Al N N N N Ga Ga Ga Al N N N N Ga Ga Ga Al N N N N Ga Ga Ga Al N N N N Ga Ga Ga Al N N N N Ga Ga Ga Al N N N N Ga Ga Ga Al N N N N Ga Ga Ga Al N N N N Ga Ga Ga Al N N N N Ga Ga Ga Al N N N N Ga Ga Ga Al N N N N Ga Ga Ga Al N N N N Ga Ga Ga Al N N N N Ga Ga Ga Al N N N N Ga Ga Ga Al N N N N Ga Ga Ga Al N N N N Ga Ga Ga Al N N N N Ga Ga Ga Al N N N N Ga Ga Ga Al N N N N Ga Ga Ga Al N N N N Ga Ga Ga Al N N N N Ga Ga Ga Al N N N N Ga Ga Ga Al N N N N Ga Ga Ga Al N N N N Ti N Al N Ti N Al N Ti N Al N Ti N Al N Ti N Al N Ti N Al N Ti N Al N Ti N Al N Ti N Al N Ti N Al N Ti N Al N Ti N Al N Ti N Al N Ti N Al N Ti N Al N Ti N Al N Ti N Al N Ti N Al N Ti N Al N Ti N Al N Ti N Al N Ti N Al N Ti N Al N Ti N Al N Ti N Al N Ti N Al N Ti N Al N Ti N Al N Ti N Al N Ti N Al N Ti N Al N Ti N Al N Ti N Al N Ti N Al N Ti N Al N Ti N Al N Ti N Al N Ti N Al N Ti N Al N", "substrate_atoms": 192, "positions_from_the_learned_potential_A": [[-2.94, 5.03, 6.88], [-4.39, 2.45, 6.9], [-2.92, 10.17, 6.89], [-4.38, 7.61, 6.92], [-2.72, 3.22, 6.74], [-4.6, 0.65, 6.63], [-2.76, 8.36, 6.69], [-4.57, 5.85, 6.68], [-0.03, 0.0, 8.2], [-1.81, 7.72, 8.21], [-5.49, 5.15, 8.2], [-1.81, 2.59, 8.23], [-5.44, 8.32, 8.27], [-1.83, 5.78, 8.24], [-0.04, 3.2, 8.25], [-1.83, 0.69, 8.24], [-2.74, 5.14, 9.85], [-4.56, 2.58, 9.86], [-2.74, 0.01, 9.86], [-4.55, 7.72, 9.86], [-2.69, 3.17, 9.84], [-4.58, 0.63, 9.82], [-2.76, 8.34, 9.84], [-4.57, 5.81, 9.83], [0.0, 10.27, 11.42], [-1.82, 7.72, 11.42], [-5.47, 5.16, 11.42], [-1.82, 2.59, 11.42], [-5.43, 8.31, 11.42], [-1.82, 5.77, 11.42], [-0.03, 3.21, 11.42], [-1.82, 0.69, 11.42], [-2.74, 5.14, 13.0], [-4.56, 2.58, 13.0], [-2.73, 0.02, 13.0], [-4.56, 7.72, 13.0], [-2.7, 3.17, 13.0], [-4.56, 0.64, 13.0], [-2.77, 8.34, 13.0], [-4.55, 5.83, 13.0], [0.0, 10.27, 14.58], [-1.82, 7.72, 14.58], [-5.47, 5.16, 14.58], [-1.82, 2.59, 14.58], [-5.43, 8.31, 14.58], [-1.82, 5.77, 14.58], [-0.03, 3.21, 14.58], [-1.82, 0.69, 14.58], [-2.74, 5.14, 16.16], [-4.56, 2.58, 16.16], [-2.73, 0.02, 16.16], [-4.56, 7.72, 16.16], [-2.7, 3.17, 16.16], [-4.56, 0.64, 16.16], [-2.77, 8.34, 16.16], [-4.55, 5.83, 16.16], [0.0, 10.27, 17.74], [-1.82, 7.72, 17.74], [-5.47, 5.16, 17.74], [-1.82, 2.59, 17.74], [-5.43, 8.31, 17.74], [-1.82, 5.77, 17.74], [-0.03, 3.21, 17.74], [-1.82, 0.69, 17.74], [-2.74, 5.14, 19.28], [-4.56, 2.58, 19.29], [-2.72, 0.02, 19.3], [-4.58, 7.71, 19.28], [-2.69, 3.18, 19.3], [-4.55, 0.64, 19.32], [-2.79, 8.35, 19.3], [-4.57, 5.81, 19.33], [-10.89, 0.03, 20.88], [-1.81, 7.76, 20.83], [-5.54, 5.09, 20.83], [-1.75, 2.59, 20.82], [-5.53, 8.3, 20.83], [-1.79, 5.83, 20.84], [-10.92, 3.21, 20.96], [-1.76, 0.7, 20.89], [-2.82, 5.14, 22.26], [-4.48, 2.53, 22.41], [-2.72, 0.11, 22.44], [-4.64, 7.62, 22.29], [-2.7, 3.23, 22.3], [-4.53, 0.6, 22.44], [-2.94, 8.43, 22.32], [-4.6, 5.77, 22.37], [-0.29, 10.23, 23.78], [-2.22, 7.68, 23.84], [-5.27, 5.06, 24.0], [-1.78, 2.88, 23.83], [-5.48, 8.04, 23.9], [-2.13, 5.79, 23.92], [-0.08, 3.54, 24.03], [-1.79, 1.03, 24.01], [-8.41, 5.03, 6.88], [-9.87, 2.45, 6.9], [-8.39, 10.17, 6.89], [-9.86, 7.61, 6.92], [-8.2, 3.22, 6.74], [-10.07, 0.65, 6.63], [-8.24, 8.36, 6.69], [-10.05, 5.85, 6.68], [-5.5, 0.0, 8.2], [-7.28, 7.72, 8.21], [-0.01, 5.15, 8.2], [-7.29, 2.59, 8.23], [-10.91, 8.32, 8.27], [-7.3, 5.78, 8.24], [-5.52, 3.2, 8.25], [-7.3, 0.69, 8.24], [-8.22, 5.14, 9.85], [-10.03, 2.58, 9.86], [-8.21, 0.01, 9.86], [-10.03, 7.72, 9.86], [-8.17, 3.17, 9.84], [-10.05, 0.63, 9.82], [-8.24, 8.34, 9.84], [-10.04, 5.81, 9.83], [-5.47, 10.27, 11.42], [-7.3, 7.72, 11.42], [-10.94, 5.16, 11.42], [-7.3, 2.59, 11.42], [-10.91, 8.31, 11.42], [-7.3, 5.77, 11.42], [-5.51, 3.21, 11.42], [-7.29, 0.69, 11.42], [-8.21, 5.14, 13.0], [-10.04, 2.58, 13.0], [-8.2, 0.02, 13.0], [-10.03, 7.72, 13.0], [-8.17, 3.17, 13.0], [-10.04, 0.64, 13.0], [-8.25, 8.34, 13.0], [-10.03, 5.83, 13.0], [-5.47, 10.27, 14.58], [-7.3, 7.72, 14.58], [-10.94, 5.16, 14.58], [-7.3, 2.59, 14.58], [-10.91, 8.31, 14.58], [-7.3, 5.77, 14.58], [-5.51, 3.21, 14.58], [-7.29, 0.69, 14.58], [-8.21, 5.14, 16.16], [-10.04, 2.58, 16.16], [-8.2, 0.02, 16.16], [-10.03, 7.72, 16.16], [-8.17, 3.17, 16.16], [-10.04, 0.64, 16.16], [-8.25, 8.34, 16.16], [-10.03, 5.83, 16.16], [-5.47, 10.27, 17.74], [-7.3, 7.72, 17.74], [-10.94, 5.16, 17.74], [-7.3, 2.59, 17.74], [-10.91, 8.31, 17.74], [-7.3, 5.77, 17.74], [-5.51, 3.21, 17.74], [-7.29, 0.69, 17.74], [-8.22, 5.13, 19.3], [-10.02, 2.6, 19.31], [-8.2, 0.01, 19.32], [-10.04, 7.73, 19.32], [-8.16, 3.16, 19.35], [-10.02, 0.65, 19.32], [-8.27, 8.34, 19.35], [-10.03, 5.83, 19.33], [-5.5, 10.25, 20.84], [-7.38, 7.69, 20.93], [-10.92, 5.16, 20.88], [-7.31, 2.52, 20.92], [-10.9, 8.35, 20.93], [-7.36, 5.75, 20.94], [-5.53, 3.15, 20.91], [-7.32, 0.62, 20.97], [-8.22, 5.01, 22.5], [-9.99, 2.64, 22.61], [-8.14, 0.0, 22.65], [-10.12, 7.76, 22.55], [-8.09, 3.08, 22.59], [-9.97, 0.67, 22.61], [-8.3, 8.29, 22.71], [-10.01, 5.89, 22.53], [-5.45, 9.95, 23.8], [-7.32, 7.3, 24.07], [-0.27, 5.41, 23.88], [-6.9, 2.58, 24.03], [-0.38, 8.34, 23.99], [-7.17, 5.36, 24.07], [-5.09, 3.15, 24.12], [-6.97, 0.71, 24.07], [-4.94, 5.17, 36.52], [-2.83, 5.56, 36.57], [-2.82, 5.56, 34.52], [-4.94, 5.17, 34.52], [-4.94, 5.17, 32.45], [-2.83, 5.56, 32.45], [-2.89, 5.53, 30.35], [-4.91, 5.14, 30.3], [-4.89, 5.22, 27.86], [-2.82, 5.56, 28.11], [-2.63, 5.59, 25.74], [-4.66, 5.62, 25.8], [-5.78, 9.12, 36.52], [-3.67, 9.51, 36.57], [-3.67, 9.52, 34.52], [-5.78, 9.12, 34.52], [-5.78, 9.12, 32.45], [-3.67, 9.51, 32.45], [-3.7, 9.52, 30.36], [-5.74, 9.13, 30.36], [-5.75, 9.13, 28.2], [-3.64, 9.51, 28.25], [-3.21, 9.6, 26.3], [-6.06, 9.15, 26.24], [-7.47, 6.75, 36.52], [-5.36, 7.14, 36.57], [-5.35, 7.14, 34.52], [-7.46, 6.75, 34.52], [-7.46, 6.75, 32.45], [-5.36, 7.14, 32.45], [-5.33, 7.12, 30.32], [-7.42, 6.72, 30.35], [-7.36, 6.73, 28.27], [-5.32, 7.15, 28.32], [-4.96, 7.55, 25.65], [-7.79, 6.84, 26.11], [-6.62, 2.79, 36.52], [-4.52, 3.19, 36.57], [-4.51, 3.19, 34.52], [-6.62, 2.8, 34.52], [-6.62, 2.8, 32.45], [-4.51, 3.19, 32.45], [-4.52, 3.22, 30.41], [-6.56, 2.83, 30.3], [-6.59, 2.85, 28.08], [-4.52, 3.2, 27.78], [-4.18, 2.85, 25.76], [-7.12, 2.76, 25.94], [-8.31, 0.42, 36.52], [-6.2, 0.82, 36.57], [-6.19, 0.82, 34.52], [-8.31, 0.43, 34.52], [-8.31, 0.42, 32.45], [-6.2, 0.82, 32.45], [-6.15, 0.86, 30.33], [-8.28, 0.45, 30.42], [-8.26, 0.45, 28.42], [-6.21, 0.85, 28.26], [-6.73, 0.69, 25.96], [-8.51, 0.36, 26.4], [-9.99, 8.33, 36.52], [-7.89, 8.72, 36.57], [-7.88, 8.73, 34.52], [-9.99, 8.33, 34.52], [-9.99, 8.33, 32.45], [-7.88, 8.72, 32.45], [-7.82, 8.71, 30.39], [-9.98, 8.31, 30.44], [-10.06, 8.3, 28.45], [-7.88, 8.72, 28.42], [-8.03, 8.71, 26.46], [-9.94, 8.37, 26.43], [-0.73, 5.96, 36.52], [-9.57, 6.35, 36.57], [-9.56, 6.35, 34.52], [-0.73, 5.96, 34.52], [-0.72, 5.96, 32.45], [-9.57, 6.35, 32.45], [-9.53, 6.33, 30.39], [-0.77, 5.92, 30.37], [-0.78, 5.93, 28.28], [-9.58, 6.34, 28.39], [-9.66, 6.38, 26.42], [-0.57, 6.02, 26.05], [-9.15, 4.38, 36.52], [-7.04, 4.77, 36.57], [-7.04, 4.77, 34.52], [-9.15, 4.38, 34.52], [-9.15, 4.38, 32.45], [-7.04, 4.77, 32.45], [-6.95, 4.77, 30.32], [-9.13, 4.38, 30.39], [-9.19, 4.38, 28.33], [-7.02, 4.79, 28.13], [-7.52, 4.85, 25.87], [-9.3, 4.38, 26.27], [-10.84, 2.0, 36.52], [-8.73, 2.4, 36.57], [-8.72, 2.4, 34.52], [-10.83, 2.01, 34.52], [-10.83, 2.01, 32.45], [-8.73, 2.4, 32.45], [-8.68, 2.44, 30.38], [-10.87, 2.03, 30.42], [-10.93, 2.03, 28.39], [-8.74, 2.41, 28.38], [-8.91, 2.34, 26.4], [-10.79, 1.9, 26.31], [-1.57, 9.91, 36.52], [-10.41, 0.03, 36.57], [-10.41, 0.03, 34.52], [-1.57, 9.91, 34.52], [-1.57, 9.91, 32.45], [-10.41, 0.03, 32.45], [-10.41, 0.05, 30.44], [-1.61, 9.91, 30.43], [-1.54, 9.9, 28.42], [-10.41, 0.04, 28.5], [-10.36, 0.01, 26.55], [-1.32, 9.87, 26.37], [-3.25, 7.54, 36.52], [-1.15, 7.93, 36.57], [-1.14, 7.94, 34.52], [-3.25, 7.54, 34.52], [-3.25, 7.54, 32.45], [-1.14, 7.93, 32.45], [-1.18, 7.89, 30.41], [-3.26, 7.52, 30.35], [-3.22, 7.52, 28.3], [-1.15, 7.91, 28.42], [-0.77, 8.06, 25.91], [-3.03, 7.83, 25.77], [-2.41, 3.59, 36.52], [-0.31, 3.98, 36.57], [-0.3, 3.98, 34.52], [-2.41, 3.59, 34.52], [-2.41, 3.59, 32.45], [-0.3, 3.98, 32.45], [-0.35, 3.99, 30.38], [-2.49, 3.59, 30.31], [-2.43, 3.58, 28.15], [-0.34, 3.98, 28.32], [-0.16, 3.78, 25.94], [-2.29, 3.44, 25.76], [-4.1, 1.21, 36.52], [-1.99, 1.61, 36.57], [-1.98, 1.61, 34.52], [-4.1, 1.22, 34.52], [-4.09, 1.22, 32.45], [-1.99, 1.61, 32.45], [-2.05, 1.63, 30.37], [-4.12, 1.25, 30.33], [-4.11, 1.24, 28.15], [-2.01, 1.61, 28.34], [-1.79, 1.41, 25.95], [-3.82, 1.04, 26.07]], "relaxed_positions_A": [[-2.94, 5.03, 6.88], [-4.39, 2.45, 6.9], [-2.92, 10.17, 6.89], [-4.38, 7.61, 6.92], [-2.72, 3.22, 6.74], [-4.6, 0.65, 6.63], [-2.76, 8.36, 6.69], [-4.57, 5.85, 6.68], [-0.03, 0.0, 8.2], [-1.81, 7.72, 8.21], [-5.49, 5.15, 8.2], [-1.81, 2.59, 8.23], [-5.44, 8.32, 8.27], [-1.83, 5.78, 8.24], [-0.04, 3.2, 8.25], [-1.83, 0.69, 8.24], [-2.74, 5.14, 9.85], [-4.56, 2.58, 9.86], [-2.74, 0.01, 9.86], [-4.55, 7.72, 9.86], [-2.69, 3.17, 9.84], [-4.58, 0.63, 9.82], [-2.76, 8.34, 9.84], [-4.57, 5.81, 9.83], [0.0, 10.27, 11.42], [-1.82, 7.72, 11.42], [-5.47, 5.16, 11.42], [-1.82, 2.59, 11.42], [-5.43, 8.31, 11.42], [-1.82, 5.77, 11.42], [-0.03, 3.21, 11.42], [-1.82, 0.69, 11.42], [-2.74, 5.14, 13.0], [-4.56, 2.58, 13.0], [-2.73, 0.02, 13.0], [-4.56, 7.72, 13.0], [-2.7, 3.17, 13.0], [-4.56, 0.64, 13.0], [-2.77, 8.34, 13.0], [-4.55, 5.83, 13.0], [0.0, 10.27, 14.58], [-1.82, 7.72, 14.58], [-5.47, 5.16, 14.58], [-1.82, 2.59, 14.58], [-5.43, 8.31, 14.58], [-1.82, 5.77, 14.58], [-0.03, 3.21, 14.58], [-1.82, 0.69, 14.58], [-2.74, 5.14, 16.16], [-4.56, 2.58, 16.16], [-2.73, 0.02, 16.16], [-4.56, 7.72, 16.16], [-2.7, 3.17, 16.16], [-4.56, 0.64, 16.16], [-2.77, 8.34, 16.16], [-4.55, 5.83, 16.16], [0.0, 10.27, 17.74], [-1.82, 7.72, 17.74], [-5.47, 5.16, 17.74], [-1.82, 2.59, 17.74], [-5.43, 8.31, 17.74], [-1.82, 5.77, 17.74], [-0.03, 3.21, 17.74], [-1.82, 0.69, 17.74], [-2.74, 5.14, 19.31], [-4.55, 2.58, 19.32], [-2.72, 0.02, 19.32], [-4.58, 7.71, 19.3], [-2.69, 3.19, 19.3], [-4.55, 0.64, 19.31], [-2.79, 8.35, 19.29], [-4.57, 5.81, 19.32], [-10.89, 0.04, 20.9], [-1.82, 7.78, 20.86], [-5.55, 5.11, 20.86], [-1.75, 2.6, 20.84], [-5.53, 8.3, 20.82], [-1.8, 5.83, 20.86], [-10.91, 3.23, 20.94], [-1.76, 0.71, 20.87], [-2.83, 5.15, 22.33], [-4.46, 2.53, 22.45], [-2.62, 0.13, 22.52], [-4.65, 7.65, 22.32], [-2.68, 3.25, 22.31], [-4.47, 0.6, 22.44], [-2.94, 8.45, 22.32], [-4.61, 5.79, 22.38], [0.1, 10.34, 24.05], [-2.21, 7.71, 23.85], [-5.28, 5.08, 24.04], [-1.74, 2.88, 23.85], [-5.52, 8.09, 23.88], [-2.18, 5.8, 23.98], [-0.05, 3.58, 24.01], [-1.67, 1.02, 23.96], [-8.41, 5.03, 6.88], [-9.87, 2.45, 6.9], [-8.39, 10.17, 6.89], [-9.86, 7.61, 6.92], [-8.2, 3.22, 6.74], [-10.07, 0.65, 6.63], [-8.24, 8.36, 6.69], [-10.05, 5.85, 6.68], [-5.5, 0.0, 8.2], [-7.28, 7.72, 8.21], [-0.01, 5.15, 8.2], [-7.29, 2.59, 8.23], [-10.91, 8.32, 8.27], [-7.3, 5.78, 8.24], [-5.52, 3.2, 8.25], [-7.3, 0.69, 8.24], [-8.22, 5.14, 9.85], [-10.03, 2.58, 9.86], [-8.21, 0.01, 9.86], [-10.03, 7.72, 9.86], [-8.17, 3.17, 9.84], [-10.05, 0.63, 9.82], [-8.24, 8.34, 9.84], [-10.04, 5.81, 9.83], [-5.47, 10.27, 11.42], [-7.3, 7.72, 11.42], [-10.94, 5.16, 11.42], [-7.3, 2.59, 11.42], [-10.91, 8.31, 11.42], [-7.3, 5.77, 11.42], [-5.51, 3.21, 11.42], [-7.29, 0.69, 11.42], [-8.21, 5.14, 13.0], [-10.04, 2.58, 13.0], [-8.2, 0.02, 13.0], [-10.03, 7.72, 13.0], [-8.17, 3.17, 13.0], [-10.04, 0.64, 13.0], [-8.25, 8.34, 13.0], [-10.03, 5.83, 13.0], [-5.47, 10.27, 14.58], [-7.3, 7.72, 14.58], [-10.94, 5.16, 14.58], [-7.3, 2.59, 14.58], [-10.91, 8.31, 14.58], [-7.3, 5.77, 14.58], [-5.51, 3.21, 14.58], [-7.29, 0.69, 14.58], [-8.21, 5.14, 16.16], [-10.04, 2.58, 16.16], [-8.2, 0.02, 16.16], [-10.03, 7.72, 16.16], [-8.17, 3.17, 16.16], [-10.04, 0.64, 16.16], [-8.25, 8.34, 16.16], [-10.03, 5.83, 16.16], [-5.47, 10.27, 17.74], [-7.3, 7.72, 17.74], [-10.94, 5.16, 17.74], [-7.3, 2.59, 17.74], [-10.91, 8.31, 17.74], [-7.3, 5.77, 17.74], [-5.51, 3.21, 17.74], [-7.29, 0.69, 17.74], [-8.23, 5.13, 19.32], [-10.01, 2.59, 19.33], [-8.19, 0.01, 19.34], [-10.04, 7.73, 19.32], [-8.15, 3.17, 19.34], [-10.01, 0.65, 19.29], [-8.26, 8.34, 19.34], [-10.04, 5.83, 19.32], [-5.46, 10.25, 20.87], [-7.38, 7.71, 20.96], [-10.93, 5.18, 20.92], [-7.29, 2.52, 20.93], [-10.91, 8.36, 20.89], [-7.37, 5.76, 20.94], [-5.51, 3.16, 20.92], [-7.28, 0.63, 20.95], [-8.25, 5.03, 22.52], [-9.99, 2.64, 22.61], [-8.14, 0.03, 22.64], [-10.15, 7.79, 22.54], [-8.08, 3.1, 22.57], [-9.95, 0.69, 22.45], [-8.3, 8.31, 22.68], [-10.03, 5.91, 22.52], [-5.39, 10.01, 23.86], [-7.34, 7.33, 24.1], [-0.28, 5.49, 23.96], [-6.91, 2.62, 24.06], [-0.39, 8.28, 23.92], [-7.19, 5.4, 24.06], [-5.08, 3.17, 24.14], [-6.96, 0.74, 24.05], [-4.92, 5.19, 36.64], [-2.81, 5.59, 36.68], [-2.81, 5.59, 34.64], [-4.92, 5.2, 34.64], [-4.92, 5.2, 32.56], [-2.81, 5.59, 32.56], [-2.86, 5.56, 30.54], [-4.87, 5.16, 30.4], [-4.89, 5.23, 27.86], [-2.8, 5.61, 27.9], [-2.71, 5.84, 25.84], [-4.75, 5.7, 25.81], [-5.76, 9.15, 36.64], [-3.66, 9.54, 36.68], [-3.65, 9.54, 34.64], [-5.76, 9.15, 34.64], [-5.76, 9.15, 32.56], [-3.65, 9.54, 32.56], [-3.68, 9.55, 30.44], [-5.71, 9.16, 30.46], [-5.72, 9.16, 28.28], [-3.63, 9.53, 28.33], [-3.2, 9.58, 26.41], [-6.06, 9.18, 26.29], [-7.45, 6.78, 36.64], [-5.34, 7.17, 36.68], [-5.33, 7.17, 34.64], [-7.45, 6.78, 34.64], [-7.44, 6.78, 32.56], [-5.34, 7.17, 32.56], [-5.3, 7.14, 30.4], [-7.4, 6.74, 30.45], [-7.31, 6.76, 28.34], [-5.3, 7.17, 28.4], [-5.02, 7.62, 25.65], [-7.77, 6.86, 26.15], [-6.61, 2.82, 36.64], [-4.5, 3.22, 36.68], [-4.49, 3.22, 34.64], [-6.6, 2.83, 34.64], [-6.6, 2.82, 32.56], [-4.5, 3.22, 32.56], [-4.5, 3.24, 30.55], [-6.53, 2.87, 30.4], [-6.54, 2.87, 28.14], [-4.5, 3.23, 27.7], [-4.11, 2.81, 25.77], [-7.14, 2.8, 25.95], [-8.29, 0.45, 36.64], [-6.18, 0.85, 36.68], [-6.18, 0.85, 34.64], [-8.29, 0.45, 34.64], [-8.29, 0.45, 32.56], [-6.18, 0.85, 32.56], [-6.12, 0.89, 30.43], [-8.26, 0.48, 30.53], [-8.21, 0.49, 28.51], [-6.17, 0.88, 28.4], [-6.73, 0.71, 25.95], [-8.43, 0.4, 26.52], [-9.98, 8.36, 36.64], [-7.87, 8.75, 36.68], [-7.86, 8.75, 34.64], [-9.97, 8.36, 34.64], [-9.97, 8.36, 32.56], [-7.87, 8.75, 32.56], [-7.81, 8.74, 30.47], [-9.96, 8.34, 30.54], [-10.1, 8.34, 28.52], [-7.86, 8.74, 28.52], [-8.0, 8.74, 26.58], [-9.88, 8.38, 26.52], [-0.71, 5.99, 36.64], [-9.55, 6.38, 36.68], [-9.54, 6.38, 34.64], [-0.71, 5.99, 34.64], [-0.71, 5.99, 32.56], [-9.55, 6.38, 32.56], [-9.5, 6.36, 30.47], [-0.78, 5.95, 30.47], [-0.79, 5.97, 28.31], [-9.57, 6.38, 28.48], [-9.63, 6.42, 26.52], [-0.53, 6.12, 26.05], [-9.13, 4.4, 36.64], [-7.03, 4.8, 36.68], [-7.02, 4.8, 34.64], [-9.13, 4.41, 34.64], [-9.13, 4.41, 32.56], [-7.02, 4.8, 32.56], [-6.93, 4.8, 30.39], [-9.11, 4.41, 30.49], [-9.2, 4.41, 28.4], [-7.0, 4.82, 28.23], [-7.53, 4.88, 25.89], [-9.3, 4.42, 26.34], [-10.82, 2.03, 36.64], [-8.71, 2.43, 36.68], [-8.7, 2.43, 34.64], [-10.82, 2.04, 34.64], [-10.81, 2.03, 32.56], [-8.71, 2.43, 32.56], [-8.69, 2.47, 30.47], [-10.84, 2.06, 30.52], [-10.94, 2.04, 28.45], [-8.72, 2.45, 28.47], [-8.89, 2.38, 26.51], [-10.76, 1.97, 26.43], [-1.55, 9.94, 36.64], [-10.4, 0.06, 36.68], [-10.39, 0.06, 34.64], [-1.55, 9.94, 34.64], [-1.55, 9.94, 32.56], [-10.39, 0.06, 32.56], [-10.39, 0.08, 30.52], [-1.6, 9.94, 30.53], [-1.49, 9.92, 28.46], [-10.39, 0.07, 28.56], [-10.29, 0.07, 26.4], [-1.34, 9.84, 26.45], [-3.24, 7.57, 36.64], [-1.13, 7.96, 36.68], [-1.12, 7.96, 34.64], [-3.23, 7.57, 34.64], [-3.23, 7.57, 32.56], [-1.13, 7.96, 32.56], [-1.18, 7.92, 30.51], [-3.25, 7.53, 30.45], [-3.19, 7.53, 28.36], [-1.14, 7.94, 28.56], [-0.6, 8.14, 25.8], [-3.11, 7.86, 25.76], [-2.39, 3.61, 36.64], [-0.29, 4.01, 36.68], [-0.28, 4.01, 34.64], [-2.39, 3.62, 34.64], [-2.39, 3.62, 32.56], [-0.28, 4.01, 32.56], [-0.35, 4.02, 30.46], [-2.48, 3.64, 30.39], [-2.41, 3.6, 28.13], [-0.34, 4.02, 28.43], [-0.15, 3.76, 25.94], [-2.22, 3.32, 25.76], [-4.08, 1.24, 36.64], [-1.97, 1.64, 36.68], [-1.96, 1.64, 34.64], [-4.08, 1.25, 34.64], [-4.08, 1.24, 32.56], [-1.97, 1.64, 32.56], [-2.06, 1.66, 30.44], [-4.09, 1.28, 30.42], [-4.12, 1.28, 28.19], [-2.0, 1.64, 28.44], [-1.75, 1.34, 25.88], [-3.82, 0.99, 26.06]], "largest_force_eV_per_A": 0.057}, "run_times": ["structure search with the learned potential PET-MAD and D3 (348 atoms): 1,158 s on 16 vCPUs (AMD EPYC).", "r²SCAN+rVV10 potentials and edges of a bulk crystal in our DFT code (8 atoms): 8 s on 16 vCPUs (Intel Xeon).", "HSE06 band edges of a bulk crystal in our DFT code (8 atoms): 14 s on 16 vCPUs (Intel Xeon).", "r²SCAN+rVV10 relaxation of a slab in our DFT code, 6 runs (156 to 348 atoms): 127 to 3,644 s each on 16 vCPUs (Intel Xeon).", "r²SCAN+rVV10 single point of a slab in our DFT code, 2 runs (348 atoms): 599 to 1,096 s each on 60 vCPUs (Intel Xeon).", "r²SCAN+rVV10 single point of a slab in our DFT code, 3 runs (156 to 192 atoms): 193 to 318 s each on 16 vCPUs (AMD EPYC, Intel Xeon)."]}